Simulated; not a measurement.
{"formula": "Zn18Al11", "space_group": "Cm", "property": "Bader charges", "method": {"name": "r²SCAN, with Bader's analysis of the density", "program": "our DFT code", "known_error": "In our tests on over 100 crystals, our DFT code's and VASP's mean charges of an element differed by 0.01 e in the median, and by about 0.3 e at most, in perchlorates, where our DFT code's match a calculation with all the electrons."}, "notes": ["Sites are numbered by element in the order of the structure's list, and are given only where an element's atoms differ by 0.05 e or more.", "A Bader charge is not an oxidation state: in a salt it's usually smaller, and in an alloy it also counts how the atoms share the space.", "Our own script averages the atoms' charges, and gives any maximum of the density on a bond between two like atoms of a non-metal or metalloid to those atoms.", "Electrons between the atoms, as in an electride, count as an atom's unless the density has a maximum there."], "caution": "The crystal's structure or ground state is in some doubt; see the notes after the results.", "values": {"mean_charges_e": {"Zn": -0.28, "Al": 0.45}, "charges_of_unlike_sites_e": {"Zn1": -0.18, "Zn2": -0.1, "Zn3": -0.24, "Zn4": 0.05, "Zn5": -0.36, "Zn6": -0.47, "Zn7": -0.38, "Zn8": -0.26, "Zn9": -0.36, "Zn10": -0.33, "Zn11": -0.19, "Zn12": -0.31, "Al1": 0.6, "Al2": 0.48, "Al3": 0.37, "Al4": 0.4, "Al5": 0.54, "Al6": 0.39}, "mean_basin_volumes_Å3": {"Zn": 16.9, "Al": 14.1}}, "structure": {"cell": {"a": 9.784, "b": 13.57, "c": 8.385, "beta": 124.51}, "sites": [["Zn", "2a", 0, 0, 0], ["Zn", "2a", 0.0751, 0, 0.3634], ["Zn", "2a", 0.3155, 0, 0.03], ["Zn", "2a", 0.3736, 0, 0.6752], ["Zn", "2a", 0.5957, 0, 0.5789], ["Zn", "2a", 0.6155, 0, 0.111], ["Zn", "4b", 0.0238, 0.2917, 0.6118], ["Zn", "4b", 0.068, 0.3621, 0.3027], ["Zn", "4b", 0.2146, 0.2118, 0.005], ["Zn", "4b", 0.3538, 0.3507, 0.7311], ["Zn", "4b", 0.3616, 0.3532, 0.3088], ["Zn", "4b", 0.4313, 0.1578, 0.8974], ["Al", "2a", 0.8153, 0, 0.4937], ["Al", "4b", 0.0069, 0.1877, 0.119], ["Al", "4b", 0.1038, 0.0981, 0.6977], ["Al", "4b", 0.2082, 0.1948, 0.5069], ["Al", "4b", 0.2077, 0.4032, 0.9193], ["Al", "4b", 0.3044, 0.0983, 0.3079]], "relaxed_in": "r²SCAN", "starting_structure": "a guess, made by putting other elements into another crystal's structure, and relaxing or resizing it with learned potentials"}, "ground_state": {"method": "r²SCAN", "program": "our DFT code", "energy_above_hull_meV_per_atom": 103, "magnetic_order": "none"}, "notes_on_the_results": {"notes": ["The remaining notes are on the crystal's structure and ground state.", "The crystal's relaxation moved far from the starting structure."]}, "run_times": {"this_property": ["Our DFT code, r²SCAN single point with Bader charges (29 atoms, 200 k-points): 1.8 min on 16 vCPUs (Intel Xeon)."]}}